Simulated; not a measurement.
{"property": "local vibrational modes of a defect", "host": "α-Al₂O₃", "formula": "Al2O3", "defect": "C on a site of Al paired with C on a site of Al", "symbol": "C_Al–C_Al", "charge": "+2", "space_group_of_the_host": "R-3c", "series": ["Local modes of C on a site of Al paired with another defect, in α-Al₂O₃", "Local modes of C_Al–C_Al in α-Al₂O₃, by charge", "Local modes of C_Al–C_Al(+2) across hosts"], "method": "Every value is calculated by DFT, and not measured, in the plane-wave PAW program VASP 6.6.1, and is in the meta-GGA r²SCAN unless it's under another method's name. The cell has 80 sites, on the lattice of r²SCAN in our DFT code, with one mean-value k-point, a cutoff of 500 eV and the PAW files Al, C_GW_new and O_GW_new. Its charge has a uniform background, and its forces no correction for that. Each run began with a rough one in PBEsol, from neutral atoms, whose mismatch in charge can set off a BRMIX warning there. The form and spin that it starts from were the lowest at this charge in HSE06, in a search of many sites, shapes and spins in our DFT code, on an earlier build, in which this charge is stable for some Fermi levels. That leaves out states whose carrier spreads into the host's bands. Such a search misses a lower form in about 4% of cases. r²SCAN relaxed that start, and moved each light atom (C#2 and C#1) by ±0.02 Å along three axes. The other force constants began as the perfect supercell's in r²SCAN, with guessed springs for new bonds. Those that a local mode needs were then calculated, by further moves along it, until at least 95% of it lay along calculated moves. That analysis is by our own code. To compare methods, the screened hybrid HSE06 and the GGAs PBEsol and RPBE were each set to relax the defect in that cell, and to move it there along the highest of those modes, up to three (only the highest of a degenerate set), allowing for a small change in their shape. All keep that one lattice. Each method's own would change its values. There is no dispersion term, spin–orbit coupling, temperature or zero-point expansion of the lattice.", "lab_check": "For modes of heavier atoms, r²SCAN passed a check against 45 measured lines in semiconductors, with none in an oxide. It found no mode for one. Its harmonic values of the rest were 2.0% off on average and 9% at worst, and its changes between defects in one host were 8% off, with the right sign in 269 of the 270 that were over 3%. HSE06 was about 2% off, and PBEsol and RPBE 3 to 4% too low. Over both H and heavier atoms, 45 isotope shifts were 4.6% off. Most of the measured lines were read in abstracts, reviews and tables, and no mode in a gap of the host's bands was among them.", "known_error": "In 95 defects in oxides, nitrides and other crystals with wide gaps, a cell of about twice this size changed local modes by 0.5% on average and 2.6% at most, but for one that relaxed otherwise. A 2×2×2 k-mesh changed those of about 120 defects by 0.2% on average and 3% at most. Harder PAW files at 950 eV changed 115 defects' modes by 0.5% on average and 7% at most. Moving every atom changed three defects' by at most 0.2%. A mode near a band's edge can count as local in one cell and not in another, and one can be missed if it's weakly localised, above all in a gap, or if it lies mostly on a displaced neighbour. Under 1,000 cm⁻¹ HSE06's values, which come from its forces, are now and then rough. ", "definitions": "A local mode here lies outside the perfect crystal's phonon bands (over 1% above their top, or in a gap and 2.5% clear of them), and has at least 30% of its kinetic energy on the light atoms and their neighbours. The defect's other atoms may have modes of their own, which are given apart, and only where they were calculated and lie over 2% above the bands. The point group is that of the atoms within about 3 Å of the defect, to 0.05 Å. Modes that it makes degenerate are given as one, at their mean, since the cell's shape and its k-points can split them, and can lower the point group too. Wavenumbers are harmonic unless they're called anharmonic, and are for each element's commonest isotope. Whether a mode shows in infrared absorption or Raman scattering isn't calculated. A light atom's force constants and own wavenumbers are with every other atom held, along its three principal axes, and aren't lines of a spectrum. Its quartiles are those of the wavenumbers among which its kinetic energy along that axis is shared once all atoms move. Inside the host's bands these are rough, since they rest mostly on the perfect crystal's force constants, and are no sharp lines. A small v is a vacancy.", "structure_in_r²SCAN": {"shape": "One C lies 0.86 Å from a 6-fold site of Al, with 3 O at 1.27 to 1.32 Å. One C lies 0.86 Å from a 6-fold site of Al, with 3 O at 1.27 to 1.32 Å. Those two atoms are 3.51 Å apart.", "point_group": "Ci", "atoms_Å": {"C#1": "0.000 0.000 0.000", "C#2": "0.025 2.743 -2.196", "O#3": "-0.628 1.099 0.089", "O#4": "0.653 1.645 -2.285", "O#5": "-1.284 2.752 -2.168", "O#6": "1.310 -0.008 -0.028", "O#7": "0.681 3.888 -2.205", "O#8": "-0.656 -1.145 0.009"}, "largest_force_left_eV/Å": 0.006}, "electrons_in_r²SCAN": {"net_spin_μB": 0, "least_gap_within_one_spin_at_the_k_point_eV": 4.7, "energies_of_other_net_spins_above_it_unrelaxed_eV": {"2 μB": 4.94}}, "top_of_the_host's_phonon_bands_in_r²SCAN": "877 cm⁻¹, from the force constants of a perfect cell of 190 sites. Those lack the long-range field of the longest longitudinal optical waves, which may lie higher, or in a gap. Without that field a gap among the optical bands can also close, and a mode in it then isn't listed.", "local_modes": [{"r²SCAN_wavenumber_cm⁻¹": 1494, "degeneracy": 1, "lies": "70% above the host's phonon bands", "motion": "It's shared by C#1 and C#2.", "shares_of_its_kinetic_energy": {"C#2": 0.36, "C#1": 0.35, "O#4": 0.12, "O#3": 0.11}, "moves_for_a_longest_of_1": {"C#1": "-0.61 0.77 0.08", "C#2": "-0.62 0.78 0.08", "O#3": "0.26 -0.40 -0.03", "O#4": "0.27 -0.41 -0.03", "O#5": "0.14 -0.05 -0.02", "O#6": "0.14 -0.05 -0.02", "O#7": "0.03 -0.09 -0.01", "O#8": "0.03 -0.09 0.00"}, "changes_of_bonds_with_those_moves": {"C#2–O#4": 1.48, "C#2–O#5": -0.77, "C#2–O#7": -0.43, "C#1–O#3": -1.46, "C#1–O#6": 0.76, "C#1–O#8": 0.42}, "direction_of_C#2's_move": "85° from the c axis", "isotopes_in_r²SCAN": [{"change": "¹³C in place of ¹²C at C#2 and C#1", "wavenumber_cm⁻¹": 1452, "shift_cm⁻¹": -41.9}], "by_method_cm⁻¹": {"r²SCAN": 1494, "HSE06": 1534, "PBEsol": 1484, "RPBE": 1472}, "methods'_range_as_%_of_their_mean": 4.2}, {"r²SCAN_wavenumber_cm⁻¹": 1490, "degeneracy": 1, "lies": "70% above the host's phonon bands", "motion": "It's shared by C#1 and C#2.", "shares_of_its_kinetic_energy": {"C#1": 0.37, "C#2": 0.36, "O#3": 0.11, "O#4": 0.11}, "moves_for_a_longest_of_1": {"C#1": "0.51 -0.86 -0.06", "C#2": "-0.50 0.85 0.06", "O#3": "-0.24 0.41 0.02", "O#4": "0.24 -0.41 -0.02", "O#5": "0.11 -0.06 -0.01", "O#6": "-0.11 0.06 0.01", "O#7": "0.01 -0.13 0.00", "O#8": "-0.01 0.13 0.00"}, "changes_of_bonds_with_those_moves": {"C#2–O#4": 1.46, "C#2–O#5": -0.61, "C#2–O#7": -0.6, "C#1–O#3": 1.48, "C#1–O#6": -0.62, "C#1–O#8": -0.6}, "direction_of_C#1's_move": "87° from the c axis", "isotopes_in_r²SCAN": [{"change": "¹³C in place of ¹²C at C#2 and C#1", "wavenumber_cm⁻¹": 1448, "shift_cm⁻¹": -42.4}], "by_method_cm⁻¹": {"r²SCAN": 1490, "HSE06": 1531, "PBEsol": 1482, "RPBE": 1469}, "methods'_range_as_%_of_their_mean": 4.1}, {"r²SCAN_wavenumber_cm⁻¹": 1328, "degeneracy": 1, "lies": "51% above the host's phonon bands", "motion": "It's shared by C#1 and C#2.", "shares_of_its_kinetic_energy": {"C#1": 0.38, "C#2": 0.37, "O#6": 0.06, "O#5": 0.06, "O#8": 0.04, "O#7": 0.04}, "moves_for_a_longest_of_1": {"C#1": "0.79 0.61 0.01", "C#2": "0.79 0.60 0.01", "O#3": "-0.04 -0.13 -0.01", "O#4": "-0.04 -0.13 -0.01", "O#5": "-0.33 -0.07 0.00", "O#6": "-0.33 -0.07 0.00", "O#7": "-0.16 -0.23 -0.01", "O#8": "-0.16 -0.23 -0.01"}, "changes_of_bonds_with_those_moves": {"C#2–O#4": 0.23, "C#2–O#5": 1.11, "C#2–O#7": -1.2, "C#1–O#3": -0.23, "C#1–O#6": -1.12, "C#1–O#8": 1.21}, "direction_of_C#1's_move": "89° from the c axis", "isotopes_in_r²SCAN": [{"change": "¹³C in place of ¹²C at C#2 and C#1", "wavenumber_cm⁻¹": 1289, "shift_cm⁻¹": -38.7}], "by_method_cm⁻¹": {"r²SCAN": 1328, "HSE06": 1375, "PBEsol": 1320, "RPBE": 1303}, "methods'_range_as_%_of_their_mean": 5.4}, {"r²SCAN_wavenumber_cm⁻¹": 1327, "degeneracy": 1, "lies": "51% above the host's phonon bands", "motion": "It's shared by C#1 and C#2.", "shares_of_its_kinetic_energy": {"C#2": 0.38, "C#1": 0.37, "O#5": 0.06, "O#6": 0.06, "O#7": 0.04, "O#8": 0.04}, "moves_for_a_longest_of_1": {"C#1": "-0.86 -0.49 0.01", "C#2": "0.87 0.50 -0.01", "O#3": "0.07 0.07 0.00", "O#4": "-0.08 -0.07 0.00", "O#5": "-0.34 -0.06 0.01", "O#6": "0.33 0.06 -0.01", "O#7": "-0.17 -0.24 -0.01", "O#8": "0.17 0.23 0.01"}, "changes_of_bonds_with_those_moves": {"C#2–O#5": 1.2, "C#2–O#7": -1.15, "C#1–O#6": 1.19, "C#1–O#8": -1.14}, "direction_of_C#2's_move": "89° from the c axis", "isotopes_in_r²SCAN": [{"change": "¹³C in place of ¹²C at C#2 and C#1", "wavenumber_cm⁻¹": 1288, "shift_cm⁻¹": -38.9}]}, {"r²SCAN_wavenumber_cm⁻¹": 1043, "degeneracy": 1, "lies": "19% above the host's phonon bands", "motion": "It's mostly a motion of other atoms, with under a tenth of its kinetic energy on C#2 and C#1.", "shares_of_its_kinetic_energy": {"O#8": 0.17, "O#7": 0.17, "O#6": 0.16, "O#5": 0.16, "O#3": 0.15, "O#4": 0.15}, "moves_for_a_longest_of_1": {"C#1": "-0.09 0.28 -0.07", "C#2": "0.09 -0.28 0.07", "O#3": "-0.54 0.78 0.13", "O#4": "0.54 -0.78 -0.13", "O#5": "-0.97 0.11 0.01", "O#6": "0.98 -0.10 -0.01", "O#7": "0.39 0.91 -0.03", "O#8": "-0.40 -0.92 0.03"}, "changes_of_bonds_with_those_moves": {"C#2–O#4": 0.67, "C#2–O#5": 1.06, "C#2–O#7": 1.18, "C#1–O#3": 0.67, "C#1–O#6": 1.07, "C#1–O#8": 1.19}, "isotopes_in_r²SCAN": [{"change": "¹³C in place of ¹²C at C#2 and C#1", "wavenumber_cm⁻¹": 1042, "shift_cm⁻¹": -1.0}]}, {"r²SCAN_wavenumber_cm⁻¹": 1037, "degeneracy": 1, "lies": "18% above the host's phonon bands", "motion": "It's mostly a motion of other atoms, with under a tenth of its kinetic energy on C#2 and C#1.", "shares_of_its_kinetic_energy": {"O#7": 0.17, "O#8": 0.17, "O#5": 0.16, "O#6": 0.16, "O#4": 0.15, "O#3": 0.14}, "moves_for_a_longest_of_1": {"C#1": "0.07 -0.33 0.02", "C#2": "0.07 -0.33 0.02", "O#3": "0.51 -0.75 -0.10", "O#4": "0.51 -0.75 -0.10", "O#5": "-0.95 0.11 0.02", "O#6": "-0.94 0.12 0.02", "O#7": "0.40 0.91 -0.04", "O#8": "0.40 0.91 -0.03"}, "changes_of_bonds_with_those_moves": {"C#2–O#4": 0.59, "C#2–O#5": 1.03, "C#2–O#7": 1.24, "C#1–O#3": -0.59, "C#1–O#6": -1.02, "C#1–O#8": -1.23}, "isotopes_in_r²SCAN": [{"change": "¹³C in place of ¹²C at C#2 and C#1", "wavenumber_cm⁻¹": 1036, "shift_cm⁻¹": -1.3}]}], "light_atoms_in_r²SCAN": [{"atom": "C#2", "neighbours_Å": {"O#4": 1.268, "O#5": 1.31, "O#7": 1.319}, "principal_axes": [{"axis": "-0.59 0.80 0.07", "force_constant_eV/Å²": 74.2, "own_wavenumber_cm⁻¹": 1297, "quartiles_cm⁻¹": [850, 1490, 1490]}, {"axis": "0.81 0.59 0.00", "force_constant_eV/Å²": 60.7, "own_wavenumber_cm⁻¹": 1172, "quartiles_cm⁻¹": [1040, 1330, 1330]}, {"axis": "0.05 -0.06 1.00", "force_constant_eV/Å²": 23.7, "own_wavenumber_cm⁻¹": 734, "quartiles_cm⁻¹": [650, 830, 830]}]}, {"atom": "C#1", "neighbours_Å": {"O#3": 1.268, "O#6": 1.31, "O#8": 1.319}, "principal_axes": [{"axis": "-0.59 0.80 0.07", "force_constant_eV/Å²": 74.2, "own_wavenumber_cm⁻¹": 1297, "quartiles_cm⁻¹": [850, 1490, 1490]}, {"axis": "0.81 0.59 0.00", "force_constant_eV/Å²": 60.7, "own_wavenumber_cm⁻¹": 1172, "quartiles_cm⁻¹": [1040, 1330, 1330]}, {"axis": "0.05 -0.06 1.00", "force_constant_eV/Å²": 23.7, "own_wavenumber_cm⁻¹": 733, "quartiles_cm⁻¹": [650, 830, 830]}]}], "bonds_by_method_Å": {"mean from C#2 to O#4 and O#5": {"r²SCAN": 1.289, "HSE06": 1.283, "PBEsol": 1.293, "RPBE": 1.297}, "mean from C#1 to O#3 and O#6": {"r²SCAN": 1.289, "HSE06": 1.283, "PBEsol": 1.293, "RPBE": 1.297}}, "host_crystal": {"primitive_cell_Å": ["-4.7596 0.0000 0.0000", "2.3798 -4.1219 0.0000", "-2.3798 1.3740 4.3321"], "supercell_matrices": {"80 sites": [[-2, -2, 0], [-2, 0, 0], [0, 0, -2]]}}, "run_times": ["r²SCAN relaxation, force constants and local modes, in VASP, in the small cell (80 atoms): 2,337 s on 16 vCPUs (AMD EPYC).", "HSE06 relaxation and displacements, in VASP, in the small cell (80 atoms): 1,588 s on 16 vCPUs (AMD EPYC).", "PBEsol relaxation and displacements, in VASP, in the small cell (80 atoms): 780 s on 16 vCPUs (AMD EPYC).", "RPBE relaxation and displacements, in VASP, in the small cell (80 atoms): 405 s on 16 vCPUs (Intel Xeon).", "r²SCAN single point at another spin, in VASP, in the small cell (80 atoms): 311 s on 16 vCPUs (AMD EPYC)."]}